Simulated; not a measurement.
{"property": "how strain changes a point defect's energies", "host": "zinc-blende InP", "formula": "InP", "defect": "Cd on a site of In paired with P on a site of In", "symbol": "Cd_In–P_In", "method": "Plane-wave PAW DFT, in a supercell of 256 sites with one k-point away from Γ, Gaussian smearing of 0.01 eV and no symmetry, at 0 K and without vibrations, dispersion or spin–orbit coupling. Each charge starts from its own lowest site, structure and spin, which a search of many sites, rebonded shapes and random moves had found in r²SCAN and HSE06, without strain and with an older build. Other low shapes or spins were tried again here, and any that came lower was taken. HSE06 relaxed the atoms to 0.005 eV/Å without strain, and to 0.01 at each strain of the series. DD-r²SCAN and r²SCAN each moved the atoms again, without strain. Each method has its own lattice and elastic constants, and its cutoff's middle is 390 eV in HSE06, 450 eV in DD-r²SCAN and 450 eV in r²SCAN. DD-r²SCAN is a dielectric-dependent global hybrid on r²SCAN, whose 10.3% of exact exchange is the inverse of r²SCAN's optical permittivity. Each relaxed cell was searched for lower electronic states, with an open shell's net spin held. A strained one starts from the unstrained structure and magnetic order, so another form may come lower under strain. Dipoles come from the stress less the perfect supercell's, averaged over the defect's own symmetry. Charged formation energies have Kumagai and Oba's correction, with r²SCAN's static permittivity and its slope in the strain. Their dipoles take the band edge's own slope, in place of the program's estimated offset.", "known_error": "Against measurements, and as a share of their mean size, HSE06 missed the volumes of 12 dopants in Si, Ge, GaAs and diamond by 20% on average, the pressure shifts of 16 levels in Si, Ge, GaAs and InP by 19%, and the traceless dipoles of 6 defects in Si and diamond by 26%, with every clear sign right. Most of those levels' shifts are largely the band's own. No other host was checked, and so no oxide or nitride.", "definitions": "Strain and stress are positive in tension. The conventional cell's a lies along x and its b in the plane of x and y, and tensors are listed as xx, yy, zz, yz, xz and xy. The elastic dipole is minus the formation energy's slope in the strain, with the atoms' chemical potentials fixed. The relaxation volume is that energy's slope in the pressure, where 1 Å³ is 6.24 meV/GPa. It's the crystal's change of volume at a fixed number of sites. An atom's listed neighbours are only its nearest, and may leave out bonds that are over about a tenth longer. A charged defect's values depend on where its electrons go, and have the Fermi level tied to the valence band's top unless they name the conduction band. Where a strain splits either edge, dipoles and slopes take its mean, while the series takes the highest valence state and the lowest conduction one. Under biaxial strain the crystal is a film on the named plane with a free face, and under uniaxial stress a bar along the named direction with free sides, both by linear elasticity. Slopes are for the printed orientation under each equivalent plane or direction. The series takes at each sign the one that lowers the energy most, as if the defect could turn. Each charge is oriented and turned by itself, so the difference of two charges' printed slopes needn't be a level's.", "notes": [], "host_crystal": {"space_group": "F-43m", "a_b_c_Å": {"HSE06": [5.902, 5.902, 5.902], "DD-r²SCAN": [5.892, 5.892, 5.892], "r²SCAN": [5.907, 5.907, 5.907]}, "volume_per_atom_Å3": {"HSE06": 25.7, "DD-r²SCAN": 25.57, "r²SCAN": 25.76}, "bulk_modulus_GPa": {"HSE06": 69, "DD-r²SCAN": 71, "r²SCAN": 68}, "elastic_constants_in_HSE06_GPa": {"C11": 100, "C12": 54, "C44": 47}, "band_gap_eV": {"HSE06": 1.36, "DD-r²SCAN": 1.53, "r²SCAN": 1.03}, "gap_under_pressure_meV_per_GPa": {"HSE06": 88.5, "DD-r²SCAN": 87.7, "r²SCAN": 85.5}, "dipole_to_add_per_unit_charge_for_the_conduction_band_in_HSE06_eV": [6.1, 6.1, 6.1, 0.0, 0.0, 0.0]}, "states": [{"charge": 1, "net_spin_μB": 0, "structure_in_HSE06": {"point_group_within_0.04_Å": "m", "in_words": "One Cd has 4 P at 2.54 to 2.69 Å, and lies on a site of In, which in the perfect crystal has 4 neighbours at a mean 2.56 Å. One P has 4 P at 2.22 to 2.26 Å, and lies on a site of In, which in the perfect crystal has 4 neighbours at a mean 2.56 Å. The host's other largest moves are P by 0.33 Å, P by 0.31 Å and P by 0.31 Å.", "nearest_atoms_Å": ["Cd 0.04 1.47 1.47", "P -0.04 -1.47 -1.47", "P -1.30 -0.18 -0.18", "P 1.28 -2.76 -0.16", "P -1.32 -2.79 -2.79", "P 1.28 -0.16 -2.76", "P 1.45 3.00 0.01", "P 1.45 0.01 3.00", "P -1.48 2.93 2.93"]}, "Bader_charges_and_volumes_in_HSE06": "Cd +0.64 e and 22.1 Å³; P +0.02 e and 18.7 Å³; the perfect host's In +0.99 e and 21.4 Å³; the perfect host's P -0.99 e and 30.0 Å³", "elastic_dipole_eV": {"HSE06": [-7.2, -6.5, -6.5, 0.3, 0.0, 0.0], "DD-r²SCAN": [-7.4, -6.7, -6.7, 0.2, -0.1, -0.1], "r²SCAN": [-7.1, -6.5, -6.5, 0.2, -0.1, -0.1]}, "relaxation_volume_Å3": {"HSE06": -15.6, "DD-r²SCAN": -15.6, "r²SCAN": -15.7}, "relaxation_volume_with_the_Fermi_level_at_the_conduction_band_Å3": {"HSE06": -1.4, "DD-r²SCAN": -1.6, "r²SCAN": -2.0}, "slopes_of_the_formation_energy": {"meV_per_%_of_biaxial_strain": {"(0 0 1), (0 1 0)": {"HSE06": 68, "DD-r²SCAN": 68, "r²SCAN": 65}, "(1 0 0)": {"HSE06": 53, "DD-r²SCAN": 53, "r²SCAN": 51}}, "meV_per_%_of_strain_under_uniaxial_stress": {"[1 1 0], [1 -1 0], [1 0 -1], [1 0 1]": {"HSE06": 34, "DD-r²SCAN": 34, "r²SCAN": 32}, "[0 1 1]": {"HSE06": 23, "DD-r²SCAN": 24, "r²SCAN": 23}, "[0 1 -1]": {"HSE06": 29, "DD-r²SCAN": 29, "r²SCAN": 28}}}}, {"charge": 0, "net_spin_μB": 1, "structure_in_HSE06": {"point_group_within_0.04_Å": "1", "in_words": "One Cd has 4 P at 2.55 to 2.67 Å, and lies on a site of In, which in the perfect crystal has 4 neighbours at a mean 2.56 Å. One P has 3 P at 2.23 to 2.27 Å and 1 P at 2.67 Å, and lies on a site of In, which in the perfect crystal has 4 neighbours at a mean 2.56 Å. The host's other largest moves are P by 0.31 Å. The largest moments, in μB, are 0.34 on P and 0.18 on P.", "nearest_atoms_Å": ["P -1.49 0.07 1.42", "Cd 1.49 -0.07 -1.42", "P -0.18 1.32 0.12", "P -2.81 1.36 2.74", "P -2.77 -1.27 0.10", "P 3.02 -1.51 0.01", "P 0.06 -1.48 -2.98", "P 2.97 1.44 -2.91", "P 0.07 -1.49 2.92"]}, "Bader_charges_and_volumes_in_HSE06": "Cd +0.65 e and 22.1 Å³; P +0.08 e and 20.2 Å³", "elastic_dipole_eV": {"HSE06": [-4.7, -5.4, -5.0, -2.7, 2.6, -3.1], "DD-r²SCAN": [-4.7, -5.5, -5.0, -2.8, 2.7, -3.2], "r²SCAN": [-4.7, -5.4, -5.0, -2.4, 2.4, -2.9]}, "relaxation_volume_Å3": {"HSE06": -11.6, "DD-r²SCAN": -11.4, "r²SCAN": -11.8}, "slopes_of_the_formation_energy": {"meV_per_%_of_biaxial_strain": {"(0 0 1)": {"HSE06": 48, "DD-r²SCAN": 47, "r²SCAN": 47}, "(0 1 0)": {"HSE06": 39, "DD-r²SCAN": 38, "r²SCAN": 38}, "(1 0 0)": {"HSE06": 54, "DD-r²SCAN": 53, "r²SCAN": 52}}, "meV_per_%_of_strain_under_uniaxial_stress": {"[1 1 0]": {"HSE06": 55, "DD-r²SCAN": 56, "r²SCAN": 52}, "[1 -1 0], [1 0 1]": {"HSE06": -8, "DD-r²SCAN": -9, "r²SCAN": -6}, "[1 0 -1]": {"HSE06": 45, "DD-r²SCAN": 46, "r²SCAN": 43}, "[0 1 1]": {"HSE06": 54, "DD-r²SCAN": 55, "r²SCAN": 50}, "[0 1 -1]": {"HSE06": -1, "DD-r²SCAN": -2, "r²SCAN": 1}}}}, {"charge": -1, "net_spin_μB": 0, "structure_in_HSE06": {"point_group_within_0.04_Å": "1", "in_words": "One Cd has 4 P at 2.54 to 2.66 Å, and lies on a site of In, which in the perfect crystal has 4 neighbours at a mean 2.56 Å. One P lies between the sites, with 3 P at 2.22 to 2.27 Å. A site of In, which in the perfect crystal has 4 neighbours at a mean 2.56 Å, is empty, with 4 P at 2.32 to 2.40 Å from its middle.", "nearest_atoms_Å": ["P -1.49 0.55 0.47", "Cd 2.20 -0.31 -1.68", "P 0.56 1.14 -0.16", "P -2.13 1.18 2.53", "P -2.10 -1.53 -0.18", "P 0.63 -1.58 2.54", "P 3.71 -1.75 -0.22", "P 0.76 -1.71 -3.24", "P 3.66 1.22 -3.16"]}, "Bader_charges_and_volumes_in_HSE06": "Cd +0.65 e and 22.1 Å³; P -0.04 e and 20.0 Å³", "elastic_dipole_eV": {"HSE06": [-5.2, -5.5, -5.2, -3.2, 3.1, -3.3], "DD-r²SCAN": [-5.3, -5.6, -5.3, -3.3, 3.2, -3.3], "r²SCAN": [-5.3, -5.5, -5.2, -3.1, 3.1, -3.2]}, "relaxation_volume_Å3": {"HSE06": -12.3, "DD-r²SCAN": -12.2, "r²SCAN": -12.6}, "relaxation_volume_with_the_Fermi_level_at_the_conduction_band_Å3": {"HSE06": -26.5, "DD-r²SCAN": -26.2, "r²SCAN": -26.3}, "slopes_of_the_formation_energy": {"meV_per_%_of_biaxial_strain": {"(0 0 1), (1 0 0)": {"HSE06": 52, "DD-r²SCAN": 52, "r²SCAN": 51}, "(0 1 0)": {"HSE06": 45, "DD-r²SCAN": 44, "r²SCAN": 45}}, "meV_per_%_of_strain_under_uniaxial_stress": {"[1 1 0]": {"HSE06": 59, "DD-r²SCAN": 59, "r²SCAN": 58}, "[1 -1 0], [0 1 -1]": {"HSE06": -7, "DD-r²SCAN": -8, "r²SCAN": -7}, "[1 0 -1]": {"HSE06": 54, "DD-r²SCAN": 54, "r²SCAN": 53}, "[0 1 1]": {"HSE06": 58, "DD-r²SCAN": 58, "r²SCAN": 57}, "[1 0 1]": {"HSE06": -10, "DD-r²SCAN": -10, "r²SCAN": -9}}}}], "levels": [{"transition": "(+1/0)", "above_the_valence_band_eV": {"HSE06": 1.22, "DD-r²SCAN": 1.2, "r²SCAN": 0.92}, "growth_of_its_distance_from_the_valence_band_meV_per_GPa": {"HSE06": 25, "DD-r²SCAN": 26, "r²SCAN": 24}, "growth_of_its_distance_from_the_conduction_band_meV_per_GPa": {"HSE06": 64, "DD-r²SCAN": 62, "r²SCAN": 61}}, {"transition": "(0/-1)", "notes": ["In r²SCAN it lies outside the gap."], "above_the_valence_band_eV": {"HSE06": 1.3, "DD-r²SCAN": 1.32, "r²SCAN": 1.06}, "growth_of_its_distance_from_the_valence_band_meV_per_GPa": {"HSE06": -4, "DD-r²SCAN": -5, "r²SCAN": -5}, "growth_of_its_distance_from_the_conduction_band_meV_per_GPa": {"HSE06": 93, "DD-r²SCAN": 92, "r²SCAN": 90}}], "agreement_of_the_methods": "Each of the defect's volumes and slopes has 3 methods. Of the 27 that aren't close to zero, they agree on every sign, and their range is a median 3% of the largest size. They agree on the order of the charges' volumes.", "series_in_HSE06": {"hydrostatic_pressure": {"volume_change_%": [-1.5, 0.0, 1.5], "pressure_GPa": [1.08, 0.0, -1.0], "band_gap_eV": [1.456, 1.364, 1.272], "charge_+1": {"change_in_formation_energy_meV": [-105, 0, 97], "the_same_at_the_conduction_band_meV": [-13, 0, 5], "mean_distance_from_Cd_to_its_4_nearest_P_Å": [2.566, 2.582, 2.597], "mean_distance_from_P_to_its_4_nearest_P_Å": [2.24, 2.25, 2.26]}, "charge_0": {"change_in_formation_energy_meV": [-80, 0, 72], "mean_distance_from_Cd_to_its_4_nearest_P_Å": [2.57, 2.586, 2.602], "mean_distance_from_P_to_its_3_nearest_P_Å": [2.249, 2.258, 2.268]}, "charge_-1": {"change_in_formation_energy_meV": [-86, 0, 74], "mean_distance_from_Cd_to_its_4_nearest_P_Å": [2.568, 2.585, 2.601], "mean_distance_from_P_to_its_3_nearest_P_Å": [2.235, 2.245, 2.254]}, "(+1/0)_above_the_valence_band_eV": [1.249, 1.224, 1.198], "(0/-1)_above_the_valence_band_eV": [1.294, 1.301, 1.303], "notes": ["At +1.5%, (0/-1) lies in the conduction band, so the charge -1 isn't stable in the gap there, though the supercell holds it."]}, "biaxial_strain_on_(0 0 1)_unless_another_is_named": {"strain_%": [-2.0, -1.0, 0.0, 1.0, 2.0], "stress_GPa": [-2.05, -0.99, 0.0, 0.94, 1.82], "volume_change_per_unit_strain": 0.93, "band_gap_eV": [1.398, 1.384, 1.364, 1.24, 1.119], "rise_of_the_valence_top_beyond_its_mean_slope_meV": [75, 36, 0, 66, 127], "what_spin–orbit_coupling_would_add_to_that_rise_meV": [-3, -2, 0, -21, -28], "charge_+1": {"plane": ["(0 0 1)", "(0 0 1)", null, "(1 0 0)", "(1 0 0)"], "change_in_formation_energy_meV": [-75, -35, 0, 115, 218], "the_same_at_the_conduction_band_meV": [-41, -16, 0, -10, -28], "mean_distance_from_Cd_to_its_4_nearest_P_Å": [2.566, 2.573, 2.582, 2.594, 2.608], "mean_distance_from_P_to_its_4_nearest_P_Å": [2.237, 2.243, 2.25, 2.256, 2.261]}, "charge_0": {"plane": ["(1 0 0)", "(1 0 0)", null, "(0 1 0)", "(0 1 0)"], "change_in_formation_energy_meV": [-136, -61, 0, 32, 53], "mean_distance_from_Cd_to_its_4_nearest_P_Å": [2.571, 2.578, 2.586, 2.598, 2.611], "mean_distance_from_P_to_its_3_nearest_P_Å": [2.247, 2.252, 2.258, 2.264, 2.269]}, "charge_-1": {"plane": ["(0 0 1)", "(0 0 1)", null, "(0 1 0)", "(0 1 0)"], "change_in_formation_energy_meV": [-201, -93, 0, -26, -57], "mean_distance_from_Cd_to_its_4_nearest_P_Å": [2.564, 2.574, 2.585, 2.596, 2.609], "mean_distance_from_P_to_its_3_nearest_P_Å": [2.233, 2.239, 2.245, 2.25, 2.255]}, "(+1/0)_above_the_valence_band_eV": [1.163, 1.199, 1.224, 1.142, 1.06], "(0/-1)_above_the_valence_band_eV": [1.236, 1.268, 1.301, 1.242, 1.19], "notes": ["At +1% and +2%, (0/-1) lies in the conduction band, so the charge -1 isn't stable in the gap there, though the supercell holds it."]}, "uniaxial_stress_along_[1 1 0]_unless_another_is_named": {"strain_%": [-1.0, 0.0, 1.0], "stress_GPa": [-0.97, 0.0, 0.94], "volume_change_per_unit_strain": 0.46, "band_gap_eV": [1.339, 1.364, 1.302], "rise_of_the_valence_top_beyond_its_mean_slope_meV": [51, 0, 32], "what_spin–orbit_coupling_would_add_to_that_rise_meV": [-18, 0, -8], "charge_+1": {"direction": ["[1 1 0]", null, "[0 1 1]"], "change_in_formation_energy_meV": [16, 0, 54], "the_same_at_the_conduction_band_meV": [-9, 0, -8], "mean_distance_from_Cd_to_its_4_nearest_P_Å": [2.578, 2.582, 2.589], "mean_distance_from_P_to_its_4_nearest_P_Å": [2.246, 2.25, 2.253]}, "charge_0": {"direction": ["[1 1 0]", null, "[1 -1 0]"], "change_in_formation_energy_meV": [-57, 0, -13], "mean_distance_from_Cd_to_its_4_nearest_P_Å": [2.582, 2.586, 2.591], "mean_distance_from_P_to_its_3_nearest_P_Å": [2.252, 2.258, 2.258]}, "charge_-1": {"direction": ["[1 1 0]", null, "[1 0 1]"], "change_in_formation_energy_meV": [-113, 0, -45], "mean_distance_from_Cd_to_its_4_nearest_P_Å": [2.58, 2.585, 2.59], "mean_distance_from_P_to_its_3_nearest_P_Å": [2.24, 2.245, 2.245]}, "(+1/0)_above_the_valence_band_eV": [1.151, 1.224, 1.157], "(0/-1)_above_the_valence_band_eV": [1.245, 1.301, 1.268]}}, "run_times": ["HSE06 relaxation and search for lower states of the perfect supercell, in the DFT code (256 atoms): 72 s on one H200.", "HSE06 relaxation and search for lower states, in the DFT code, 3 runs (256 atoms): 74 to 91 s each on one H100.", "HSE06 relaxations and searches for lower states under strain of the perfect supercell, in the DFT code, 7 runs (256 atoms): 112 to 225 s each on one H200.", "HSE06 relaxations and searches for lower states under strain, in the DFT code, 3 runs (256 atoms): 516 to 607 s each on one H100.", "r²SCAN relaxation and search for lower states of the perfect supercell, in the DFT code (256 atoms): 167 s on 32 vCPUs (AMD EPYC).", "r²SCAN relaxation, in the DFT code, 2 runs (256 atoms): 524 to 705 s each on 32 vCPUs (AMD EPYC 9755, Intel Xeon 6975P-C).", "HSE06 relaxations and searches for lower states under strain of the perfect supercell, in the DFT code (256 atoms): 220 s on one H100.", "r²SCAN relaxation, in the DFT code, 2 runs (256 atoms): 313 to 902 s each on 16 vCPUs (AMD EPYC 9755, Intel Xeon Platinum 8175M).", "DD-r²SCAN relaxation and search for lower states of the perfect supercell, in the DFT code (256 atoms): 83 s on one H200.", "DD-r²SCAN relaxation and search for lower states, in the DFT code, 3 runs (256 atoms): 96 to 110 s each on one H100.", "r²SCAN relaxation and search for lower states, in the DFT code, 3 runs (256 atoms): 309 to 680 s each on 32 vCPUs (AMD EPYC 9755, Intel Xeon 6975P-C)."]}